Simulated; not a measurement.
{"material": "P2₁3 RuSi(100) on P4₂/mnm MgTa₂O₆(100)", "family": "junctions of semiconductors and insulators", "design": {"substrate": "MgTa2O6", "film": "RuSi", "fit": 1}, "method": "One abrupt interface between two stoichiometric slabs in vacuum, at 0 K, with the film strained to the substrate. Indices are on the axes of each space group's standard setting. Each crystal was relaxed beforehand in r²SCAN+rVV10 in VASP. The learned potential PET-MAD ranked its faces and endings, and with D3 chose the arrangement, and but for magnetic metals and some other magnets set the film's thinning and inner displacements and each slab's far face, which DFT holds as they are. r²SCAN+rVV10 in our DFT code (PAW, 480 eV, dipole correction) relaxed up to 6 Å on each side of the interface, and the same atoms of each slab alone, for up to three pairs of endings. The values are those of the pair with the highest work of separation less the cost of its two cuts, which is the potential's less what the bare slabs gain in DFT. Band edges are those of the unstrained bulk crystals in HSE06, plus any spin–orbit shift from r²SCAN in VASP, lined up by the atoms' potentials in each slab's middle, and followed to the interface along any field there.", "check_against_measurements": {"summary": "The valence offsets were compared with published measurements on 103 pairs, whatever face was measured, and the conduction offsets on 40, many of them derived from measured gaps. They were 0.91 and 0.93 eV off (root mean square). Half of the valence offsets were within 0.38 eV, but 19 missed by over 1 eV, and the worst by 3.9 eV. Sorted afterwards, those with a face that is said to be made neutral by a partly filled plane, or with a warning of a field, did no better than predicting no change, and those with a gap of over 6 eV were about 1.2 eV off. The work and the dipole are unchecked. About a fifth of the library was added after this comparison: most of its magnets, ordered alloys and semimetals, every crystal of over 24 atoms, and those with Pr, Nd or a noble gas.", "properties": {"valence offset": {"bar": "missed, with a mean error in a change of 0.92 eV, against a bar of 0.35 and 1.76 for predicting no change", "least_change_taken_as_resolved": "0.95 eV"}, "conduction offset": {"bar": "missed, with a mean error in a change of 0.70 eV, against a bar of 0.35 and 1.42 for predicting no change", "least_change_taken_as_resolved": "0.95 eV"}}}, "warnings": ["Nothing tests how far the two crystals would react in time, or whether this interface could be grown. Other faces, endings or oxygen contents can give very different values."], "caution": "Some of these results are doubtful; see the notes after them.", "substrate": {"formula": "MgTa2O6", "space_group": "P4_2/mnm", "lattice_lengths_A": [4.706, 4.706, 9.176], "face": "(100)", "cells_in_the_ending": 1, "outer_planes_before_relaxing": "O₃, MgTa₂ at 1.0 Å, O₃ at 1.9 Å, O₃ at 2.4 Å", "on_the_relaxed_bare_face": "each element's outermost atom lies at a depth of 0.0 Å for O, 1.0 Å for Mg and 1.1 Å for Ta", "hse06_gap_eV": 4.44, "r2scan_rvv10_gap_without_spin_orbit_coupling_eV": 3.41, "spin_orbit_coupling_included": true, "bare_ionisation_energy_eV": 9.03, "bare_electron_affinity_eV": 4.58}, "film": {"formula": "RuSi", "space_group": "P2_13", "lattice_lengths_A": [4.701, 4.701, 4.701], "face": "(100)", "cells_in_the_ending": 1, "outer_planes_before_relaxing": "RuSi, RuSi at 1.1 Å, RuSi at 2.4 Å", "on_the_relaxed_bare_face": "each element's outermost atom lies at a depth of 0.0 Å for Ru and 0.0 Å for Si", "note": "The lattice lengths are the unstrained crystal's, and the bare levels the strained film's.", "hse06_gap_eV": 0.7, "r2scan_rvv10_gap_without_spin_orbit_coupling_eV": 0.3, "spin_orbit_coupling_included": true, "bare_ionisation_energy_eV": 4.91, "bare_electron_affinity_eV": 4.22}, "fit": "2 cells of RuSi(100) on 1 of MgTa₂O₆(100), with [010] along [010], in 43.2 Å² and 152 atoms; the film is strained by +0.1% and −2.4% in the plane and +1.6% along its normal", "values": {"valence_offset_eV": 3.16, "conduction_offset_eV": -0.59, "work_of_separation_J_per_m2": 1.1, "shortest_distance_across_A": 1.74, "interface_dipole_eV": -0.95, "alignment": "straddling (type I), with the lower conduction edge in RuSi and the higher valence edge in RuSi"}, "standard_errors": {}, "definitions": {"valence_offset_eV": "The film's valence edge less the substrate's.", "conduction_offset_eV": "The film's conduction edge less the substrate's.", "work_of_separation_J_per_m2": "The energy to part the interface into two relaxed slabs, with the film still strained.", "shortest_distance_across_A": "The shortest distance between an atom of the substrate and one of the film.", "interface_dipole_eV": "How far joining raises the film's levels against the substrate's, from where a common vacuum level puts them."}, "search": ["the learned potential PET-MAD, with D3's dispersion, relaxed 32 placings, and has a work of separation of 1.25 J/m² for this one", "MgTa₂O₆ ends, before relaxing and in one cell of its face, in O₃, MgTa₂ at 1.0 Å, O₃ at 1.9 Å, O₃ at 2.4 Å", "RuSi ends, before relaxing and in one cell of its face, in RuSi, RuSi at 1.1 Å, RuSi at 2.4 Å", "RuSi is chiral, and the search may have laid it in either hand"], "other_endings": [], "bonding": "shortest distance across 1.74 Å (Si–O, the film's atom first); contacts within 1.17 times their covalent radii and 0.7 Å of both atoms' shortest: Si–O 2.3 per nm² at 1.74 Å, Ru–O 6.9 per nm² at 2.03–2.22 Å, Si–Ta 2.3 per nm² at 3.02 Å", "structure": {"cell_A": [[4.706, 0.0, 0.0], [0.0, 9.176, 0.0], [0.0, 0.0, 56.0]], "symbols": "O O O Mg Ta Ta O O O O O O Mg Ta Ta O O O O O O Mg Ta Ta O O O O O O Mg Ta Ta O O O O O O Mg Ta Ta O O O O O O Mg Ta Ta O O O O O O Mg Ta Ta O O O O O O Mg Ta Ta O O O Ru Si Si Ru Ru Si Si Ru Ru Si Si Ru Ru Si Si Ru Ru Si Si Ru Ru Si Si Ru Ru Si Si Ru Ru Si Si Ru Ru Si Si Ru Ru Si Si Ru Ru Si Si Ru Ru Si Si Ru Ru Si Si Ru Ru Si Si Ru Ru Si Si Ru Ru Si Si Ru Ru Si Si Ru Ru Si Si Ru Ru Si Si Ru Ru Si Si Ru", "substrate_atoms": 72, "positions_from_the_learned_potential_A": [[2.82, 6.27, 6.92], [2.83, 2.91, 6.93], [3.13, 9.18, 7.06], [2.35, 4.59, 7.9], [2.46, 1.53, 8.03], [2.46, 7.65, 8.03], [1.21, 9.17, 8.65], [1.24, 2.95, 8.89], [1.24, 6.23, 8.89], [3.69, 7.59, 9.44], [3.69, 1.59, 9.44], [3.74, 4.59, 9.47], [0.04, 9.17, 10.32], [0.01, 6.11, 10.35], [0.01, 3.07, 10.35], [0.9, 4.59, 11.24], [0.94, 1.61, 11.28], [0.94, 7.57, 11.28], [3.28, 6.2, 11.76], [3.28, 2.98, 11.76], [3.24, 0.0, 11.81], [2.35, 4.59, 12.7], [2.35, 1.54, 12.7], [2.35, 7.64, 12.7], [1.46, 0.0, 13.6], [1.4, 2.98, 13.65], [1.4, 6.19, 13.65], [3.76, 7.57, 14.11], [3.76, 1.6, 14.11], [3.81, 4.59, 14.16], [0.0, 0.0, 15.06], [0.0, 6.13, 15.06], [0.0, 3.05, 15.06], [0.9, 4.59, 15.95], [0.95, 1.6, 16.01], [0.95, 7.57, 16.01], [3.3, 6.19, 16.46], [3.3, 2.98, 16.46], [3.25, 0.0, 16.51], [2.35, 4.59, 17.41], [2.35, 1.54, 17.41], [2.35, 7.64, 17.41], [1.46, 0.0, 18.31], [1.4, 2.98, 18.36], [1.4, 6.19, 18.36], [3.76, 7.57, 18.81], [3.76, 1.6, 18.81], [3.81, 4.59, 18.87], [0.0, 0.0, 19.76], [0.0, 6.13, 19.76], [0.0, 3.05, 19.76], [0.87, 4.6, 20.7], [0.97, 1.6, 20.69], [0.93, 7.57, 20.72], [3.24, 6.14, 21.15], [3.32, 3.01, 21.22], [3.32, 0.04, 21.28], [2.33, 4.61, 22.23], [2.34, 1.59, 22.11], [2.4, 7.65, 22.05], [1.45, 9.17, 22.96], [1.26, 2.96, 22.98], [1.36, 6.36, 23.18], [3.74, 7.45, 23.43], [3.6, 1.74, 23.66], [3.73, 4.67, 23.83], [4.54, 0.02, 24.08], [0.04, 6.07, 24.54], [0.2, 2.94, 24.63], [1.34, 4.56, 24.85], [0.93, 1.37, 25.26], [4.44, 7.95, 25.64], [2.04, 2.19, 49.08], [4.42, 1.42, 49.04], [1.97, 9.09, 48.29], [4.41, 3.68, 48.17], [3.38, 1.32, 46.82], [1.13, 2.26, 46.81], [3.5, 3.71, 45.93], [0.99, 0.08, 45.8], [2.11, 2.38, 44.54], [4.32, 1.42, 44.38], [1.96, 9.15, 43.58], [4.48, 3.6, 43.42], [3.32, 1.31, 42.16], [1.13, 2.27, 41.99], [3.48, 3.71, 41.19], [0.97, 0.08, 41.03], [2.12, 2.38, 39.77], [4.31, 1.42, 39.61], [1.96, 9.15, 38.8], [4.48, 3.6, 38.64], [3.32, 1.31, 37.38], [1.13, 2.27, 37.22], [3.48, 3.71, 36.41], [0.97, 0.08, 36.25], [2.12, 2.38, 34.99], [4.31, 1.42, 34.83], [1.96, 9.15, 34.02], [4.48, 3.6, 33.86], [3.32, 1.31, 32.6], [1.13, 2.27, 32.44], [3.48, 3.72, 31.65], [0.97, 0.08, 31.47], [2.1, 2.39, 30.24], [4.28, 1.39, 30.09], [1.96, 9.15, 29.22], [4.43, 3.58, 29.18], [3.38, 1.34, 27.87], [1.17, 2.26, 27.77], [3.3, 3.64, 27.01], [1.09, 0.01, 26.87], [2.04, 6.77, 49.08], [4.42, 6.0, 49.04], [1.97, 4.51, 48.29], [4.41, 8.27, 48.17], [3.38, 5.91, 46.82], [1.13, 6.85, 46.81], [3.5, 8.3, 45.93], [0.99, 4.67, 45.8], [2.11, 6.97, 44.54], [4.32, 6.01, 44.38], [1.96, 4.57, 43.58], [4.48, 8.19, 43.42], [3.32, 5.89, 42.16], [1.13, 6.86, 41.99], [3.48, 8.3, 41.19], [0.97, 4.67, 41.03], [2.12, 6.97, 39.77], [4.31, 6.01, 39.61], [1.96, 4.57, 38.8], [4.48, 8.19, 38.64], [3.32, 5.89, 37.38], [1.13, 6.86, 37.22], [3.48, 8.3, 36.41], [0.97, 4.67, 36.25], [2.12, 6.97, 34.99], [4.31, 6.01, 34.83], [1.96, 4.57, 34.02], [4.48, 8.19, 33.86], [3.32, 5.89, 32.6], [1.13, 6.86, 32.44], [3.48, 8.3, 31.64], [0.97, 4.68, 31.49], [2.12, 6.97, 30.22], [4.3, 6.01, 30.08], [1.91, 4.58, 29.24], [4.47, 8.16, 29.1], [3.34, 5.9, 27.88], [1.19, 6.84, 27.68], [3.3, 8.21, 26.95], [0.89, 4.57, 26.82]], "relaxed_positions_A": [[2.82, 6.27, 6.92], [2.83, 2.91, 6.93], [3.13, 9.18, 7.06], [2.35, 4.59, 7.9], [2.46, 1.53, 8.03], [2.46, 7.65, 8.03], [1.21, 9.17, 8.65], [1.24, 2.95, 8.89], [1.24, 6.23, 8.89], [3.69, 7.59, 9.44], [3.69, 1.59, 9.44], [3.74, 4.59, 9.47], [0.04, 9.17, 10.32], [0.01, 6.11, 10.35], [0.01, 3.07, 10.35], [0.9, 4.59, 11.24], [0.94, 1.61, 11.28], [0.94, 7.57, 11.28], [3.28, 6.2, 11.76], [3.28, 2.98, 11.76], [3.24, 0.0, 11.81], [2.35, 4.59, 12.7], [2.35, 1.54, 12.7], [2.35, 7.64, 12.7], [1.46, 0.0, 13.6], [1.4, 2.98, 13.65], [1.4, 6.19, 13.65], [3.76, 7.57, 14.11], [3.76, 1.6, 14.11], [3.81, 4.59, 14.16], [0.0, 0.0, 15.06], [0.0, 6.13, 15.06], [0.0, 3.05, 15.06], [0.9, 4.59, 15.95], [0.95, 1.6, 16.01], [0.95, 7.57, 16.01], [3.3, 6.19, 16.46], [3.3, 2.98, 16.46], [3.25, 0.0, 16.51], [2.35, 4.59, 17.41], [2.35, 1.54, 17.41], [2.35, 7.64, 17.41], [1.46, 0.0, 18.31], [1.4, 2.98, 18.36], [1.4, 6.19, 18.36], [3.76, 7.57, 18.81], [3.76, 1.6, 18.81], [3.81, 4.59, 18.87], [0.0, 0.0, 19.76], [0.0, 6.13, 19.76], [0.0, 3.05, 19.76], [0.89, 4.6, 20.67], [0.97, 1.61, 20.68], [0.95, 7.56, 20.69], [3.27, 6.15, 21.15], [3.32, 3.01, 21.2], [3.31, 0.04, 21.27], [2.34, 4.62, 22.23], [2.34, 1.6, 22.13], [2.39, 7.65, 22.07], [1.44, 9.18, 22.94], [1.27, 2.97, 22.97], [1.38, 6.35, 23.16], [3.76, 7.47, 23.43], [3.6, 1.74, 23.66], [3.74, 4.68, 23.82], [4.55, 0.03, 24.11], [0.05, 6.06, 24.54], [0.2, 2.95, 24.64], [1.34, 4.57, 24.87], [0.95, 1.37, 25.24], [4.44, 7.94, 25.67], [2.03, 2.15, 49.14], [4.4, 1.38, 49.11], [1.96, 9.06, 48.35], [4.39, 3.65, 48.23], [3.36, 1.28, 46.89], [1.11, 2.23, 46.88], [3.49, 3.67, 45.99], [0.98, 0.04, 45.86], [2.09, 2.35, 44.6], [4.3, 1.39, 44.44], [1.94, 9.12, 43.65], [4.46, 3.57, 43.48], [3.3, 1.27, 42.23], [1.11, 2.23, 42.06], [3.47, 3.68, 41.26], [0.95, 0.05, 41.09], [2.11, 2.35, 39.83], [4.3, 1.38, 39.67], [1.94, 9.12, 38.87], [4.46, 3.57, 38.7], [3.3, 1.27, 37.45], [1.11, 2.23, 37.28], [3.47, 3.68, 36.48], [0.95, 0.05, 36.31], [2.11, 2.35, 35.06], [4.3, 1.38, 34.89], [1.94, 9.12, 34.09], [4.46, 3.57, 33.92], [3.3, 1.27, 32.67], [1.11, 2.23, 32.5], [3.46, 3.69, 31.69], [0.95, 0.05, 31.54], [2.08, 2.34, 30.31], [4.28, 1.36, 30.13], [1.96, 9.11, 29.28], [4.43, 3.56, 29.26], [3.36, 1.33, 27.92], [1.12, 2.26, 27.79], [3.27, 3.62, 27.09], [1.1, 0.01, 26.91], [2.03, 6.74, 49.14], [4.4, 5.97, 49.11], [1.96, 4.47, 48.35], [4.39, 8.24, 48.23], [3.36, 5.87, 46.89], [1.11, 6.82, 46.88], [3.49, 8.26, 45.99], [0.98, 4.63, 45.86], [2.09, 6.94, 44.6], [4.3, 5.98, 44.44], [1.94, 4.53, 43.65], [4.46, 8.15, 43.48], [3.3, 5.86, 42.23], [1.11, 6.82, 42.06], [3.47, 8.27, 41.26], [0.95, 4.64, 41.09], [2.11, 6.94, 39.83], [4.3, 5.97, 39.67], [1.94, 4.53, 38.87], [4.46, 8.15, 38.7], [3.3, 5.86, 37.45], [1.11, 6.82, 37.28], [3.47, 8.27, 36.48], [0.95, 4.64, 36.31], [2.11, 6.94, 35.06], [4.3, 5.97, 34.89], [1.94, 4.53, 34.09], [4.46, 8.15, 33.92], [3.3, 5.86, 32.67], [1.11, 6.82, 32.5], [3.46, 8.27, 31.69], [0.96, 4.65, 31.57], [2.1, 6.94, 30.3], [4.28, 5.96, 30.13], [1.92, 4.53, 29.31], [4.44, 8.14, 29.16], [3.3, 5.89, 27.94], [1.16, 6.82, 27.73], [3.29, 8.18, 26.97], [0.81, 4.55, 26.83]], "largest_force_eV_per_A": 0.022}, "notes_on_the_results": {"warnings": ["Alone, the slab of RuSi has states deep in its gap, as a face that isn't fully reconstructed does. Its bare levels, the dipole and the work may therefore be far from a real surface's, and so may the line-up where the crystals hardly bond.", "The joined cell has next to no gap in r²SCAN, so the offsets depend on how the states there are filled.", "The joined cell has rearranged, moving an atom of O in MgTa₂O₆ by 1.3 Å, and another search could end elsewhere."]}, "run_times": ["structure search with the learned potential PET-MAD and D3 (152 atoms): 303 s on 16 vCPUs (AMD EPYC).", "r²SCAN+rVV10 potentials and edges of a bulk crystal in our DFT code, 2 runs (8 to 18 atoms): 6 to 7 s each on 16 vCPUs (AMD EPYC).", "HSE06 band edges of a bulk crystal in our DFT code, 2 runs (8 to 18 atoms): 9 to 15 s each on 16 vCPUs (AMD EPYC, Intel Xeon).", "r²SCAN+rVV10 relaxation of a slab in our DFT code, 3 runs (72 to 152 atoms): 68 to 457 s each on 16 vCPUs (AMD EPYC, Intel Xeon).", "r²SCAN+rVV10 single point of a slab in our DFT code, 3 runs (72 to 152 atoms): 55 to 254 s each on 16 vCPUs (Intel Xeon)."]}